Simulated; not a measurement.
{"subject": "Segregation of Sn to the Σ5 (210)[001] symmetric tilt boundary of Ir (fcc)", "series": ["Guests at the Σ5 (210)[001] symmetric tilt boundary of Ir (fcc), in which the guest changes", "Sn at the grain boundaries of Ir (fcc), in which the boundary changes", "Sn at the Σ5 (210)[001] symmetric tilt boundary of fcc metals, in which the host changes"], "method": "Plane-wave PAW r²SCAN, at a cutoff of 570 eV, with no spin–orbit coupling, zero-point energy or entropy. The periodic cell has 150 sites and one guest for every 0.83 nm² of the boundary, 8.6 Å from its images. Its size is fixed, and its second boundary, whose atoms are held, is 13.3 Å away. The learned potential PET-MAD proposed forms at the boundary from 24 starts. r²SCAN relaxed 7 of those forms, mostly the likeliest to be lowest. The perfect crystal, in a cell of 108 sites, was searched likewise. The starts had the guest both on sites and in holes, and an atom that it replaces goes to the perfect crystal. The boundary has more symmetry than the whole cell, so some of the forms that were relaxed may be near copies. Only the lowest of any that match is listed. A guest beside a vacancy wasn't tried, and a large one may lie lower there. Relaxations ran to 0.015 eV/Å, looser than the program's default, on 5 k-points with a Gaussian smearing of 0.25 eV. Each energy is a single point on 25 k-points, at a smearing of 0.15 eV, with a search for lower electronic states, extrapolated to no smearing. In those the program solves a few k-points and interpolates to the rest, which isn't its default, and the search's trials take a coarser mesh. The other cells' meshes are about as dense. The other methods are such single points on r²SCAN's lowest structures, scaled to their own volume of Ir: PBEsol (330 eV, lengths × 0.9959) and RPBE (330 eV, lengths × 1.011). Neighbours are an element's atoms up to 1.25 times as far as its nearest. A segregation energy is a form's energy less that of the guest's lowest form in the perfect crystal, so a negative one means that the boundary binds it. Whether the guest would dissolve or precipitate isn't tested.", "known_errors": "In our tests on 14 cases in metals, twice the area moved the lowest segregation energy by 0.04 eV on average (6% of the mean size, and at most 0.20 eV), and the change in the work of separation by 0.05 eV on average (5% of the mean size, and at most 0.39 eV). Harder searches on other potentials found a form over 0.05 eV lower, in the bulk or at the boundary, in none of 40 random cases, and on the faces in 1 of 40.", "lab_check": "This sort missed its lab check, of segregation energies in metals. Differences between guests' enthalpies in one metal were off by 0.43 eV, or 139% of their measured size. The median of three of our higher-energy boundaries stood for a polycrystal. Ours is the lowest site's energy at 0 K, while a measurement is made hot, and averages over many sites.", "clean_boundary": {"method": "r²SCAN", "crystal": "fcc", "sigma": 5, "disorientation_deg": 36.87, "energy_J_m2": 1.634, "excess_volume_A": 0.4, "work_of_separation_J_m2": 5.07, "roomiest_hole_radius_A": 2.25, "roomiest_hole_radius_in_the_bulk_A": 1.92, "repeat_in_coincidence_cells": 1, "found_by": "A search of 5,099 trials on interatomic potentials, ranked by the learned PET-MAD, varied the grains' slide, the boundary's number of atoms and its repeat, at the crystal's composition. r²SCAN relaxed the lowest candidates, and this is the lowest of those that ended soundly, or the simplest that ties with it."}, "in_the_perfect_crystal": [{"form": "in place of Ir", "r²SCAN": {"site_without_the_guest": {"neighbours": "12 Ir at a mean 2.72 Å", "Voronoi_volume_A3": 14.2}, "guest_to_neighbours_A": {"Ir": [2.76, 2.76, 2.76, 2.76, 2.76, 2.76, 2.76, 2.76, 2.76, 2.76, 2.76, 2.76]}, "guest_Voronoi_volume_A3": 14.9, "largest_move_of_the_host_A": 0.04, "guest_Bader_charge_e": 1.2}}], "at_the_boundary": [{"form": "in place of Ir, on the plane (the roomiest site)", "r²SCAN": {"site_without_the_guest": {"neighbours": "12 Ir at a mean 2.85 Å", "Voronoi_volume_A3": 16.9}, "guest_to_neighbours_A": {"Ir": [2.83, 2.84, 2.86, 2.86, 2.86, 2.86, 2.91, 2.91, 2.92, 2.92, 2.97, 2.97]}, "guest_Voronoi_volume_A3": 17.8, "largest_move_of_the_host_A": 0.08, "guest_Bader_charge_e": 1.05, "segregation_energy_eV": -1.01}}, {"form": "in place of Ir, 1.2 Å from the plane", "r²SCAN": {"site_without_the_guest": {"neighbours": "10 Ir at a mean 2.69 Å", "Voronoi_volume_A3": 15.0}, "guest_to_neighbours_A": {"Ir": [2.47, 2.67, 2.68, 2.68, 2.73, 2.73, 2.77, 2.8, 3.01, 3.01]}, "guest_Voronoi_volume_A3": 16.2, "largest_move_of_the_host_A": 0.1, "guest_Bader_charge_e": 1.08, "segregation_energy_eV": -0.82}}, {"form": "in place of Ir, 1.9 Å from the plane", "r²SCAN": {"site_without_the_guest": {"neighbours": "11 Ir at a mean 2.74 Å", "Voronoi_volume_A3": 15.5}, "guest_to_neighbours_A": {"Ir": [2.7, 2.71, 2.71, 2.75, 2.75, 2.87, 2.87, 2.87, 2.98, 2.98, 3.05]}, "guest_Voronoi_volume_A3": 17.0, "largest_move_of_the_host_A": 0.14, "guest_Bader_charge_e": 1.11, "segregation_energy_eV": -0.74}}, {"form": "in place of Ir, 2.8 Å from the plane", "r²SCAN": {"site_without_the_guest": {"neighbours": "12 Ir at a mean 2.73 Å", "Voronoi_volume_A3": 14.3}, "guest_to_neighbours_A": {"Ir": [2.66, 2.66, 2.74, 2.75, 2.75, 2.8, 2.8, 2.81, 2.83, 2.83, 2.85, 2.97]}, "guest_Voronoi_volume_A3": 15.3, "largest_move_of_the_host_A": 0.14, "guest_Bader_charge_e": 1.19, "segregation_energy_eV": -0.3}}, {"form": "in place of Ir, 3.6 Å from the plane (the tightest site)", "r²SCAN": {"site_without_the_guest": {"neighbours": "12 Ir at a mean 2.72 Å", "Voronoi_volume_A3": 14.2}, "guest_to_neighbours_A": {"Ir": [2.68, 2.72, 2.72, 2.74, 2.75, 2.75, 2.75, 2.79, 2.8, 2.81, 2.83, 2.83]}, "guest_Voronoi_volume_A3": 14.9, "largest_move_of_the_host_A": 0.08, "guest_Bader_charge_e": 1.18, "segregation_energy_eV": -0.01}}], "lowest_form": {"segregation_energy_eV": {"r²SCAN": -1.01, "PBEsol": -1.1, "RPBE": -1.03}, "agreement": "The methods agree on the sign. In r²SCAN, PBEsol and RPBE the boundary binds the guest. They span 0.09 eV, or 8% of the largest."}, "cohesion": {"method": "The cell is parted at the weakest cut that was found for the clean boundary (others may be as weak) by 13 Å of vacuum, with a dipole correction, and relaxed. The change in the work of separation is the guest's energy on the faces less that in its lowest form at the boundary (Rice and Wang's measure), so a positive one strengthens it and a negative one embrittles it. This is ideal brittle parting, with no plasticity, and it matters only as far as the guest gathers there. r²SCAN relaxed 3 of the potential's forms on the faces. Some places that would also draw an added Ir atom out of the perfect crystal aren't counted for an added guest.", "lab_check": "This sort passed its lab check, of the sign of a guest's effect on cohesion in metals. Most of those measurements are loose, and the size of the change is unchecked.", "doubts": ["Some of these results are doubtful; see the notes after them."], "with_the_guest_in_its_lowest_form_on_or_just_under_either_face": {"form": "in place of Ir, 0.4 Å beyond the outermost plane of a face", "r²SCAN": {"site_without_the_guest": {"neighbours": "6 Ir at a mean 2.63 Å"}, "guest_off_that_site_A": 0.36, "guest_to_neighbours_A": {"Ir": [2.8, 2.81, 2.84, 2.85, 2.85, 2.92]}, "largest_move_of_the_host_A": 0.05, "guest_Bader_charge_e": 0.69, "change_in_work_function_eV": -0.12, "segregation_energy_eV": -3.18}, "change_in_work_of_separation_eV_per_guest": {"r²SCAN": -2.17, "PBEsol": -2.25, "RPBE": -2.0}, "at_this_coverage": {"r²SCAN": {"J_m2": -0.42, "percent_of_the_clean_work": -8.3}}, "agreement": "The methods agree on the sign. In r²SCAN, PBEsol and RPBE it lowers the work of separation of the boundary. They span 0.25 eV, or 11% of the largest."}, "with_the_guest_left_where_that_cut_finds_it": "the same form", "notes_on_the_results": {"doubts": ["So its faces are metastable, and the value of a guest that disturbs them is unsure by up to about 0.5 eV."]}}, "structure": {"about": "The lowest form at the boundary, relaxed in r²SCAN, in Å, from the guest outwards. The boundary is normal to z.", "cell": [[9.612, 4.299, 0.0], [0.0, 8.598, 0.0], [0.0, 0.0, 26.601]], "atoms": "Sn 0.00 0.00 0.00; Ir 0.00 -2.56 -1.21; Ir 0.00 -2.57 1.21; Ir 1.96 -0.78 -1.94; Ir -1.95 -0.78 -1.94; Ir -1.95 -0.79 1.94; Ir 1.96 -0.79 1.94; Ir -1.96 1.79 1.21; Ir 1.96 1.79 1.21; Ir 1.96 1.80 -1.21; Ir -1.96 1.80 -1.21; Ir 0.00 0.97 2.80; Ir 0.00 0.99 -2.80; Ir -3.84 0.03 0.00; Ir 3.84 0.03 0.00; Ir 0.00 3.49 1.89; Ir 0.00 3.51 -1.89; Ir 0.00 -1.59 -3.67; Ir 0.00 -1.61 3.67; Ir -1.93 -4.27 0.00; Ir 1.93 4.33 0.00; Ir -3.85 -2.53 -1.21; Ir 3.85 -2.53 -1.21; Ir 1.93 -3.35 -2.79; Ir -1.93 -3.35 -2.79; Ir -3.85 -2.54 1.20; Ir 3.85 -2.54 1.20; Ir -1.93 -3.36 2.79; Ir 1.93 -3.36 2.79; Ir -3.85 0.93 2.80; Ir 3.85 0.93 2.80; Ir 3.85 0.95 -2.80; Ir -3.85 0.95 -2.80; Ir -1.92 0.09 4.50; Ir 1.92 0.09 4.50; Ir 1.92 0.10 -4.51; Ir -1.92 0.10 -4.51; Ir -1.92 2.68 3.69; Ir 1.92 2.68 3.69; Ir -1.92 2.70 -3.69; Ir 1.92 2.70 -3.69; Ir 3.86 3.53 1.89; Ir 3.86 3.54 -1.89; Ir 3.85 -1.61 -3.70; Ir -3.85 -1.61 -3.70; Ir -3.85 -1.63 3.70; Ir 3.86 -1.63 3.70; Ir 0.00 1.81 5.39; Ir 0.00 1.83 -5.39; Ir 0.00 -4.20 -4.50; Ir 0.00 -4.22 4.50; Ir -1.92 -2.48 -5.37; Ir 1.92 -2.48 -5.37; Ir -1.92 -2.49 5.37; Ir 1.92 -2.49 5.37; Ir 0.00 -0.77 6.27; Ir 0.00 -0.75 -6.27; Ir -3.86 -5.06 -1.89; Ir -3.86 -5.07 1.89; Ir -3.84 1.81 5.36; Ir 3.85 1.81 5.36; Ir -3.84 1.83 -5.37; Ir 3.85 1.83 -5.37; Ir -3.84 -4.20 -4.51; Ir -3.84 -4.22 4.51; Ir 3.84 4.38 4.51; Ir -1.92 0.93 7.05; Ir 1.93 0.93 7.06; Ir 3.84 4.40 -4.51; Ir -1.92 0.95 -7.06; Ir 1.92 0.95 -7.06; Ir -3.84 -0.76 -6.27; Ir -3.84 -0.78 6.27; Ir 3.84 -0.76 -6.27; Ir 3.84 -0.78 6.27; Ir 1.92 3.52 6.27; Ir 1.92 3.54 -6.28; Ir 0.00 -3.35 -7.05; Ir 0.00 -3.37 7.05; Ir -1.92 -5.05 -6.28; Ir -1.92 -5.07 6.27; Ir 1.92 -1.63 -7.95; Ir -1.92 -1.63 -7.95; Ir 1.92 -1.65 7.95; Ir -1.92 -1.65 7.95; Ir 0.00 2.65 7.95; Ir 0.00 2.67 -7.95; Ir -3.84 -3.35 -7.06; Ir -3.84 -3.37 7.05; Ir 0.00 0.07 8.83; Ir 0.00 0.09 -8.83; Ir 3.84 2.65 7.95; Ir 3.84 2.67 -7.95; Ir 3.85 5.23 7.05; Ir 3.85 5.25 -7.06; Ir -3.84 0.07 8.82; Ir 3.85 0.07 8.82; Ir -3.84 0.09 -8.82; Ir 3.85 0.09 -8.82; Ir 0.00 -2.50 -9.63; Ir 0.00 -2.53 9.63; Ir -1.92 -4.20 -8.83; Ir -1.92 -4.23 8.83; Ir -1.92 1.77 9.63; Ir 1.92 1.77 9.63; Ir -1.92 1.80 -9.63; Ir 1.92 1.80 -9.63; Ir 1.92 4.37 8.83; Ir 1.92 4.39 -8.83; Ir -3.84 -5.93 -7.95; Ir -3.84 -5.95 7.95; Ir -3.85 -2.50 -9.63; Ir 3.85 -2.50 -9.63; Ir -3.84 -2.53 9.63; Ir 3.85 -2.53 9.63; Ir -1.92 -0.78 10.52; Ir 1.92 -0.79 10.52; Ir -1.92 -0.76 -10.53; Ir 1.92 -0.76 -10.53; Ir 0.00 3.51 10.52; Ir 0.00 3.54 -10.52; Ir 0.00 0.93 11.43; Ir 0.00 0.96 -11.43; Ir 3.85 3.51 10.52; Ir 3.85 3.54 -10.53; Ir -1.92 -3.34 -11.43; Ir 1.92 -3.34 -11.43; Ir -1.92 -3.36 11.43; Ir 1.92 -3.36 11.43; Ir -3.84 0.93 11.43; Ir 3.85 0.94 11.43; Ir -3.84 0.96 -11.43; Ir 3.85 0.96 -11.43; Ir 0.00 -1.58 -12.10; Ir 0.00 -1.61 12.10; Ir -3.84 -5.06 -10.53; Ir -3.84 -5.08 10.52; Ir -1.92 2.69 12.10; Ir 1.92 2.69 12.10; Ir -1.92 2.72 -12.10; Ir 1.92 2.72 -12.10; Ir -3.84 -1.58 -12.10; Ir 3.85 -1.58 -12.10; Ir -3.84 -1.61 12.10; Ir 3.85 -1.61 12.10; Ir -1.92 0.15 -13.29; Ir 1.92 0.15 -13.29; Ir 0.00 -4.15 -13.29; Ir -3.84 -4.15 -13.29; Ir 3.85 4.45 -13.29"}, "run_times": ["relaxations with the learned potential PET-MAD, which propose the guest's sites, 3 runs (108 to 150 atoms): 146 to 224 s each on 16 vCPUs (AMD EPYC).", "r²SCAN relaxation, 4 runs (108 to 109 atoms): 135 to 629 s each on 8 vCPUs (AMD EPYC, Intel Xeon).", "r²SCAN single point, with a search for lower electronic states, in the DFT code, 2 runs (108 to 150 atoms): 302 to 1,207 s each on 16 vCPUs (AMD EPYC).", "r²SCAN single point, with a search for lower electronic states, in the DFT code, 8 runs (108 to 150 atoms): 38 to 114 s each on one H200.", "PBEsol stresses of the perfect crystal, for its lattice, in the DFT code (1 atoms): 5 s on 16 vCPUs (AMD EPYC).", "PBEsol single point, with a search for lower electronic states, in the DFT code, 2 runs (108 atoms): 139 to 190 s each on 8 vCPUs (AMD EPYC).", "RPBE stresses of the perfect crystal, for its lattice, in the DFT code (1 atoms): 5 s on 16 vCPUs (AMD EPYC).", "RPBE single point, with a search for lower electronic states, in the DFT code, 2 runs (108 atoms): 145 to 203 s each on 8 vCPUs (AMD EPYC).", "r²SCAN relaxation, 7 runs (150 to 151 atoms): 14 to 34 s each on one H200.", "r²SCAN relaxation, 8 runs (150 atoms): 283 to 508 s each on 16 vCPUs (AMD EPYC, Intel Xeon).", "r²SCAN single point, with a search for lower electronic states, in the DFT code, 2 runs (150 atoms): 67 to 130 s each on one H100.", "PBEsol single point, with a search for lower electronic states, in the DFT code, 2 runs (150 atoms): 23 to 34 s each on one H200.", "PBEsol single point, with a search for lower electronic states, in the DFT code, 2 runs (150 atoms): 548 to 561 s each on 16 vCPUs (AMD EPYC).", "RPBE single point, with a search for lower electronic states, in the DFT code, 2 runs (150 atoms): 24 to 31 s each on one H200.", "RPBE single point, with a search for lower electronic states, in the DFT code, 2 runs (150 atoms): 440 to 690 s each on 16 vCPUs (AMD EPYC)."]}